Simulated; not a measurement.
{"material": "amorphous Mg₅₅Al₃₃Ti₇Si₅ oxide", "family": "silicate, aluminate and oxynitride glasses", "design": {"Al": 33, "Mg": 55, "Sr": 0, "La": 0, "Y": 0, "Sc": 0, "Ta": 0, "Ti": 7, "nitrogen": 0}, "nominal_atomic_percent": {"Mg": 24.07, "Al": 14.44, "Ti": 3.06, "Si": 2.19, "O": 56.24}, "method": "One small cell of this glass, which a learned potential quenched from the melt. r²SCAN in the DFT code relaxed the atoms without spin, in a cell whose volume the potential had set, and HSE06 was run on the result. A gap lies between a cell's highest filled and lowest empty levels at Γ, so tail and defect states count. The formation energy is from the elements' crystals and O₂ and N₂ molecules, with no correction. The quench is many orders of magnitude faster than any real melt's, and the glass has no hydrogen or pores, so a deposited film may be denser or lighter. This composition may crystallise or unmix when it is really melted.", "check_against_measurements": "None of these values has been checked against measurements.", "atoms_in_the_cell": {"Al": 12, "Mg": 19, "O": 45, "Si": 2, "Ti": 2}, "shows_crystalline_order": false, "formation_energy_ev_per_atom": -2.963, "r2scan_gap_ev": 3.528, "hse06_gap_ev": 4.873, "relaxation": {"converged": true, "steps": 8, "energy_change_ev": -0.104, "largest_force_left_ev_per_angstrom": 0.021}, "structure_from_the_learned_potential": {"cubic_cell_side_angstrom": 9.777, "positions_angstrom": {"Al": [[8.544, 5.529, 4.325], [8.426, 9.604, 0.687], [5.037, 6.492, 7.297], [2.523, 4.286, 7.458], [0.139, 5.027, 9.639], [1.898, 1.342, 6.751], [8.318, 8.474, 3.813], [3.157, 8.745, 8.412], [7.868, 4.928, 7.213], [3.414, 2.134, 4.297], [0.882, 0.536, 3.729], [5.679, 6.786, 4.25]], "Mg": [[3.357, 5.442, 9.743], [8.76, 2.932, 2.176], [3.026, 5.486, 4.66], [3.25, 8.542, 5.299], [4.78, 3.69, 2.567], [0.916, 3.523, 4.932], [0.767, 6.712, 6.26], [5.368, 8.526, 0.248], [1.236, 7.349, 2.97], [7.53, 8.103, 7.666], [8.612, 0.956, 6.062], [1.905, 3.139, 1.856], [3.948, 9.703, 2.644], [4.999, 3.175, 7.069], [0.02, 2.473, 9.063], [6.011, 0.098, 5.408], [6.723, 1.101, 2.568], [6.776, 1.007, 8.771], [1.614, 0.396, 1.1]], "O": [[0.278, 9.158, 0.133], [8.929, 5.665, 6.01], [4.217, 0.432, 4.649], [6.804, 5.376, 4.284], [0.224, 3.919, 1.157], [6.791, 8.159, 4.624], [8.269, 1.544, 0.276], [4.718, 8.024, 8.102], [5.106, 1.979, 8.642], [4.567, 5.545, 3.238], [4.633, 7.915, 3.035], [1.711, 4.73, 8.9], [9.132, 6.937, 3.465], [1.734, 4.93, 6.086], [8.791, 4.266, 8.528], [1.96, 7.192, 4.776], [9.453, 9.502, 4.71], [4.151, 5.015, 7.756], [7.213, 8.847, 9.469], [2.02, 7.444, 8.686], [4.911, 3.113, 4.748], [2.595, 9.541, 6.97], [6.748, 6.268, 7.534], [6.708, 3.086, 2.604], [5.4, 0.585, 1.277], [7.119, 0.173, 7.011], [7.212, 1.464, 4.575], [2.071, 1.976, 0.038], [3.016, 2.678, 6.948], [8.027, 9.386, 2.355], [1.927, 9.208, 2.832], [9.507, 7.863, 7.594], [0.26, 1.76, 7.186], [4.544, 6.829, 5.622], [1.748, 1.536, 4.941], [0.482, 1.614, 2.438], [4.814, 6.655, 0.723], [2.503, 6.385, 1.834], [3.355, 9.532, 0.194], [9.614, 6.674, 0.236], [3.942, 3.696, 0.802], [6.905, 3.599, 6.476], [2.484, 3.746, 3.762], [8.931, 3.806, 4.058], [3.502, 1.839, 2.49]], "Si": [[0.464, 7.771, 9.033], [4.059, 6.656, 2.14]], "Ti": [[3.983, 1.836, 0.316], [6.794, 3.318, 4.57]]}}, "structure_relaxed_by_dft": {"cubic_cell_side_angstrom": 9.777, "positions_angstrom": {"Al": [[8.518, 5.531, 4.322], [8.436, 9.598, 0.692], [5.044, 6.509, 7.301], [2.507, 4.302, 7.427], [0.127, 5.016, 9.611], [1.917, 1.353, 6.757], [8.32, 8.464, 3.809], [3.164, 8.748, 8.459], [7.856, 4.939, 7.204], [3.418, 2.122, 4.256], [0.869, 0.539, 3.733], [5.683, 6.792, 4.243]], "Mg": [[3.339, 5.435, 9.727], [8.753, 2.951, 2.164], [3.024, 5.496, 4.663], [3.245, 8.557, 5.325], [4.816, 3.732, 2.562], [0.922, 3.522, 4.898], [0.744, 6.731, 6.249], [5.383, 8.481, 0.29], [1.252, 7.341, 2.976], [7.529, 8.112, 7.709], [8.635, 0.905, 6.123], [1.914, 3.146, 1.849], [3.941, 9.687, 2.599], [5.003, 3.193, 7.112], [0.013, 2.461, 9.074], [6.02, 0.085, 5.429], [6.725, 1.097, 2.568], [6.734, 0.998, 8.839], [1.623, 0.382, 1.103]], "O": [[0.283, 9.158, 0.123], [8.903, 5.688, 6.003], [4.241, 0.412, 4.619], [6.792, 5.391, 4.26], [0.228, 3.915, 1.133], [6.793, 8.173, 4.624], [8.271, 1.541, 0.292], [4.722, 8.032, 8.123], [5.069, 1.982, 8.669], [4.536, 5.561, 3.251], [4.679, 7.922, 2.961], [1.708, 4.713, 8.884], [9.141, 6.933, 3.463], [1.708, 4.935, 6.063], [8.795, 4.244, 8.498], [1.969, 7.208, 4.784], [9.439, 9.502, 4.718], [4.138, 5.031, 7.739], [7.21, 8.849, 9.494], [2.018, 7.443, 8.664], [4.925, 3.084, 4.713], [2.632, 9.565, 7.007], [6.748, 6.283, 7.543], [6.715, 3.067, 2.619], [5.418, 0.616, 1.245], [7.096, 0.181, 7.045], [7.229, 1.463, 4.599], [2.09, 1.946, 0.022], [3.034, 2.704, 6.917], [8.025, 9.39, 2.363], [1.908, 9.205, 2.84], [9.501, 7.907, 7.573], [0.279, 1.755, 7.2], [4.549, 6.857, 5.624], [1.769, 1.523, 4.939], [0.482, 1.633, 2.453], [4.811, 6.599, 0.704], [2.51, 6.397, 1.824], [3.365, 9.477, 0.266], [9.594, 6.665, 0.177], [3.912, 3.704, 0.832], [6.886, 3.609, 6.482], [2.51, 3.739, 3.754], [8.928, 3.817, 4.054], [3.477, 1.807, 2.466]], "Si": [[0.462, 7.783, 9.006], [4.068, 6.651, 2.124]], "Ti": [[3.981, 1.855, 0.363], [6.786, 3.271, 4.573]]}}, "run_times": ["a learned potential's quench at 7 K/ps in LAMMPS, 4 melts to a run, 4 runs (400 to 402 atoms): 3,496 to 4,236 s each on 4 vCPUs (AMD EPYC).", "a learned potential's quench of 6 small cells in LAMMPS (80 atoms): 258 s on 4 vCPUs (AMD EPYC).", "r²SCAN relaxation, 6 runs (78 to 82 atoms): 31 to 88 s each on 16 vCPUs (AMD EPYC, Intel Xeon).", "r²SCAN single point, 6 runs (78 to 82 atoms): 6 to 10 s each on 16 vCPUs (AMD EPYC).", "HSE06 single point, 6 runs (78 to 82 atoms): 16 to 28 s each on 16 vCPUs (AMD EPYC)."]}